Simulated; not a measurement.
{"series": "Mo in place of Cu at the dislocations of Cu", "what_changes": "the dislocation", "about": "These values are gathered from the members' own records, and the series may have further members that aren't given here. A pair of members is compared in the methods that have both. The methods disagree on it if two put it in opposite orders, each by more than any stated margin, and it's otherwise too close to tell if one is within that margin. Signs are counted likewise. A percentage is null where the mean size is within the margin. Agreement between methods doesn't show that they're right.", "quantities": [{"quantity": "the binding energy at the best place found, in eV (positive for attraction)", "methods_and_checks": ["Plane-wave PAW DFT, on periodic arrays of dislocations 1 to 4 nm apart. PBEsol relaxed the structures, or RPBE those of Fe, Co and Ni, and the other methods are single points. This kind of calculation narrowly missed its check against measurements. r²SCAN gave 9 of 13 bindings within a factor of 1.5 (median error 18%), while H in Al, N in Fe, O in Ta and Ag in Al were 36 to 70% too weak. Differences between like cases had 13 of 16 signs right, but a median error of 53%, where 50% was allowed. That covers only the hosts Al, Fe, Ni, Cu, Ag, Ta and W."], "members": [{"member": "1/2⟨110⟩ 60° dislocation", "RPBE": 0.1}, {"member": "1/2⟨110⟩ edge dislocation", "RPBE": 0.08}]}]}